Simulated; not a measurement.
{"formula": "Y2CuB4O10", "space_group": "P2_1/c", "property": "phonon spectrum", "method": {"name": "harmonic phonons by finite displacements in r²SCAN", "program": "The DFT code for the forces and phonopy 4.13 for the interpolation, with our own scripts for the force constants and sums", "known_error": "In our tests of r²SCAN on magnetic insulators, mostly with a U, the highest optical frequency at Γ, without any longitudinal shift, was typically 1% from the measured one and at worst 35% (17 crystals), and the entropy, which lacks the spins' part, up to 22% too low (4)."}, "notes": ["The force constants are from frozen waves at 12 distinct wavevectors, on a superlattice that is at least 14 Å across.", "The LO–TO splitting is from Born charges and ε∞ found by perturbation theory with PBEsol+U, on the crystal as relaxed in PBEsol+U, with a U of 7 eV on Cu, so the longitudinal modes and the highest frequency are less sure than the rest.", "The optical frequencies at Γ are without the shift of the longitudinal modes.", "The sums over the modes are given whether or not the crystal survives to each temperature, and leave out anharmonicity, thermal expansion and the spins' part.", "An instability between the calculated wavevectors could be missed, as could a weak one to a uniform strain.", "The Debye temperature is that of a Debye spectrum with the same mean frequency, and can lie far from the usual one, which rests on the sound waves.", "The dispersion's lines are in the reciprocal axes of the conventional cell, and run from Γ up to the wave that doubles the primitive cell. A point with * is interpolated, which is least sure for the lowest branches, and can make a real mode imaginary. At ζ = 0 the longitudinal modes have their shift for that direction. Only the lowest and the highest modes are listed, and … stands for the rest.", "Wavevectors q are in the reciprocal axes of the conventional cell.", "The remaining notes are on the crystal's structure and ground state.", "r²SCAN can choose the wrong magnetic order, or give one to a crystal that really has none."], "caution": "The crystal's structure or ground state is in some doubt; see the notes after the results.", "values": {"has_imaginary_modes": false, "highest_frequency_cm-1": 1283, "optical_frequencies_at_gamma_cm-1": [112, 122, 129, 141, 142, 153, 163, 167, 180, 186, 190, 197, 215, 216, 222, 235, 235, 243, 246, 246, 258, 265, 267, 290, 304, 316, 321, 323, 335, 352, 360, 368, 372, 390, 399, 404, 411, 418, 418, 422, 458, 460, 468, 468, 474, 488, 499, 500, 503, 530, 571, 576, 579, 588, 601, 606, 620, 626, 640, 644, 646, 667, 672, 677, 694, 710, 711, 719, 722, 732, 763, 771, 772, 781, 798, 803, 803, 809, 816, 862, 866, 896, 928, 941, 947, 949, 979, 982, 1001, 1003, 1018, 1022, 1035, 1046, 1061, 1078, 1096, 1104, 1118], "highest_longitudinal_frequency_at_gamma_cm-1": 1268, "frequencies_at_zone_boundary_cm-1": {"q = (0, 0, 1/2)": [83, 83, 86, 86, 133, 133, 142, 142, 151, 151, 156, 156, 181, 181, 201, 201, 219, 219, 236, 236, 253, 253, 260, 260, 273, 273, 285, 285, 322, 322, 351, 351, 360, 360, 376, 376, 389, 389, 410, 410, 414, 414, 431, 431, 443, 443, 486, 486, 497, 497, 512, 512, 541, 541, 590, 590, 597, 597, 611, 611, 616, 616, 648, 648, 674, 674, 692, 692, 710, 710, 720, 720, 748, 748, 772, 772, 775, 775, 819, 819, 874, 874, 880, 880, 901, 901, 937, 937, 987, 987, 1006, 1006, 1012, 1012, 1034, 1034, 1052, 1052, 1089, 1089, 1111, 1111], "q = (0, 1/2, 0)": [88, 88, 99, 99, 126, 126, 140, 140, 161, 161, 178, 178, 183, 183, 205, 205, 223, 223, 230, 230, 241, 241, 253, 253, 277, 277, 305, 305, 318, 318, 336, 336, 350, 350, 355, 355, 395, 395, 414, 414, 428, 428, 440, 440, 462, 462, 470, 470, 501, 501, 520, 520, 529, 529, 569, 569, 591, 591, 618, 618, 630, 630, 649, 649, 674, 674, 696, 696, 701, 701, 728, 728, 760, 760, 779, 779, 802, 802, 809, 809, 831, 831, 859, 859, 920, 920, 944, 944, 976, 976, 995, 995, 1023, 1023, 1031, 1031, 1058, 1058, 1103, 1103, 1112, 1112], "q = (0, 1/2, 1/2)": [106, 106, 109, 109, 123, 123, 137, 137, 158, 158, 172, 172, 179, 179, 201, 201, 214, 214, 246, 246, 251, 251, 253, 253, 274, 274, 312, 312, 314, 314, 328, 328, 344, 344, 372, 372, 391, 391, 414, 414, 417, 417, 441, 441, 470, 470, 478, 478, 481, 481, 504, 504, 546, 546, 587, 587, 589, 589, 623, 623, 627, 627, 634, 634, 654, 654, 711, 711, 720, 720, 726, 726, 736, 736, 773, 773, 781, 781, 830, 830, 857, 857, 891, 891, 894, 894, 928, 928, 968, 968, 1009, 1009, 1022, 1022, 1037, 1037, 1051, 1051, 1105, 1105, 1106, 1106], "q = (1/2, 1/2, 0)": [108, 108, 137, 137, 150, 150, 162, 162, 171, 171, 178, 178, 202, 202, 208, 208, 216, 216, 221, 221, 247, 247, 256, 256, 263, 263, 294, 294, 303, 303, 327, 327, 333, 333, 364, 364, 387, 387, 395, 395, 427, 427, 435, 435, 462, 462, 476, 476, 508, 508, 527, 527, 548, 548, 563, 563, 586, 586, 614, 614, 641, 641, 653, 653, 673, 673, 689, 689, 697, 697, 724, 724, 742, 742, 756, 756, 773, 773, 801, 801, 819, 819, 869, 869, 913, 913, 934, 934, 953, 953, 976, 976, 981, 981, 1036, 1036, 1097, 1097, 1115, 1115, 1211, 1211], "q = (1/2, 0, 0)": [109, 116, 125, 140, 141, 149, 154, 159, 168, 175, 186, 190, 192, 195, 200, 200, 211, 215, 223, 235, 244, 246, 248, 256, 265, 268, 276, 302, 314, 315, 320, 328, 355, 357, 357, 364, 378, 386, 386, 406, 413, 431, 432, 453, 454, 473, 478, 485, 486, 495, 523, 524, 530, 556, 566, 575, 586, 591, 625, 626, 632, 645, 649, 659, 660, 674, 678, 694, 706, 707, 711, 713, 724, 738, 747, 760, 781, 786, 802, 803, 805, 822, 867, 873, 912, 913, 940, 941, 943, 955, 973, 974, 980, 983, 1021, 1062, 1081, 1111, 1118, 1123, 1133, 1282], "q = (1/2, 0, 1/2)": [121, 121, 127, 127, 149, 149, 168, 168, 176, 176, 181, 181, 192, 192, 204, 204, 214, 214, 231, 231, 238, 238, 245, 245, 278, 278, 300, 300, 311, 311, 324, 324, 348, 348, 353, 353, 375, 375, 410, 410, 416, 416, 440, 440, 450, 450, 477, 477, 507, 507, 525, 525, 537, 537, 580, 580, 595, 595, 607, 607, 628, 628, 655, 655, 672, 672, 688, 688, 702, 702, 712, 712, 735, 735, 756, 756, 773, 773, 811, 811, 862, 862, 874, 874, 890, 890, 910, 910, 939, 939, 985, 985, 990, 990, 1046, 1046, 1075, 1075, 1120, 1120, 1223, 1223], "q = (1/2, 1/2, 1/2)": [123, 123, 131, 131, 148, 148, 159, 159, 178, 178, 179, 179, 189, 189, 210, 210, 220, 220, 231, 231, 243, 243, 262, 262, 268, 268, 294, 294, 314, 314, 322, 322, 337, 337, 356, 356, 376, 376, 402, 402, 408, 408, 448, 448, 455, 455, 488, 488, 489, 489, 530, 530, 544, 544, 584, 584, 593, 593, 614, 614, 627, 627, 637, 637, 657, 657, 699, 699, 718, 718, 726, 726, 729, 729, 754, 754, 759, 759, 823, 823, 850, 850, 878, 878, 885, 885, 928, 928, 933, 933, 980, 980, 990, 990, 1054, 1054, 1060, 1060, 1169, 1169, 1178, 1178]}, "dispersion_cm-1": {"(ζ, 0, 0)": {"ζ = 0": [0, 0, 0, 112, 122, 129, 141, 142, 153, 163, 171, 180, 190, 190, 197, 215, 216, "…", 1061, 1078, 1096, 1104, 1268], "ζ = 1/4": [80, 84, 110, 124, 137, 138, 143, 148, 155, 167, 170, 186, 186, 197, 205, 212, "…", 1081, 1106, 1107, 1123, 1281], "ζ = 1/2": [109, 116, 125, 140, 141, 149, 154, 159, 168, 175, 186, 190, 192, 195, 200, "…", 1111, 1118, 1123, 1133, 1282]}, "(0, ζ, 0)": {"ζ = 0": [0, 0, 0, 112, 121, 129, 141, 148, 153, 165, 167, 180, 186, 190, 198, 216, 216, "…", 1061, 1096, 1103, 1104, 1118], "ζ = 1/4*": [51, 56, 89, 105, 118, 128, 141, 141, 159, 163, 166, 180, 183, 189, 200, "…", 1061, 1099, 1104, 1106, 1117], "ζ = 1/2": [88, 88, 99, 99, 126, 126, 140, 140, 161, 161, 178, 178, 183, 183, 205, 205, 223, 223, 230, 230, 241, 241, 253, 253, 277, 277, 305, 305, 318, 318, "…", 1023, 1023, 1031, 1031, 1058, 1058, 1103, 1103, 1112, 1112]}, "(0, 0, ζ)": {"ζ = 0": [0, 0, 0, 112, 123, 129, 141, 142, 153, 163, 169, 180, 187, 190, 197, 215, 216, "…", 1061, 1078, 1096, 1104, 1119], "ζ = 1/4*": [44, 45, 80, 112, 116, 127, 136, 142, 150, 158, 161, 177, 186, 193, 195, "…", 1058, 1083, 1094, 1106, 1116], "ζ = 1/2": [83, 83, 86, 86, 133, 133, 142, 142, 151, 151, 156, 156, 181, 181, 201, 201, 219, 219, 236, 236, 253, 253, 260, 260, 273, 273, 285, 285, 322, 322, "…", 1012, 1012, 1034, 1034, 1052, 1052, 1089, 1089, 1111, 1111]}}, "density_of_states": {"bin_width_cm-1": 100, "percent_of_modes": [1, 13, 13, 11, 11, 8, 10, 10, 6, 8, 5, 3, 1]}, "mean_frequency_cm-1": 551, "mean_frequency_by_element_cm-1": {"Y": 196, "Cu": 216, "B": 817, "O": 549}, "debye_temperature_of_the_mean_frequency_K": 1057, "widest_gap_cm-1": 0, "zero_point_energy_meV_per_atom": 102.5, "vibrational_free_energy_meV_per_atom": {"50 K": 102, "100 K": 102, "200 K": 97, "298 K": 87, "600 K": 28, "1000 K": -100}, "vibrational_entropy_J_per_K_mol_atoms": {"50 K": 0.4, "100 K": 2.2, "200 K": 7.1, "298 K": 12.1, "600 K": 24.8, "1000 K": 36.2}, "isochoric_heat_capacity_J_per_K_mol_atoms": {"50 K": 1.2, "100 K": 4.4, "200 K": 10.3, "298 K": 14.7, "600 K": 21.1, "1000 K": 23.4}, "isochoric_specific_heat_at_298_K_J_per_g_K": 0.561, "mean_on_site_force_constant_N_per_m": {"Y": 250, "Cu": 224, "B": 468, "O": 340}, "rms_displacement_along_one_axis_at_298_K_Å": {"Y": 0.059, "Cu": 0.067, "B": 0.06, "O": 0.066}, "rms_displacement_along_one_axis_at_0_K_Å": {"Y": 0.034, "Cu": 0.039, "B": 0.049, "O": 0.05}, "rms_displacement_by_axis_at_298_K_Å": {"Y": {"a": 0.064, "b": 0.058, "c": 0.055}, "Cu": {"a": 0.059, "b": 0.083, "c": 0.058}, "B": {"a": 0.059, "b": 0.063, "c": 0.058}, "O": {"a": 0.064, "b": 0.069, "c": 0.064}}}, "structure": {"cell": {"a": 4.567, "b": 7.258, "c": 9.321, "beta": 90.58}, "sites": [["Y", "4e", 0.0035, 0.1042, 0.6659], ["Cu", "2a", 0, 0, 0], ["B", "4e", 0.4615, 0.7336, 0.082], ["B", "4e", 0.4711, 0.0987, 0.1603], ["O", "4e", 0.2155, 0.5894, 0.3365], ["O", "4e", 0.2315, 0.6125, 0.0432], ["O", "4e", 0.3224, 0.5864, 0.6374], ["O", "4e", 0.3432, 0.1675, 0.2982], ["O", "4e", 0.3563, 0.2203, 0.0447]], "relaxed_in": "r²SCAN", "starting_structure": "a guess, made by putting other elements into another crystal's structure, and relaxing or resizing it with learned potentials"}, "ground_state": {"method": "r²SCAN", "program": "dft", "energy_above_hull_meV_per_atom": 3, "magnetic_order": "ferromagnetic", "kind_of_order_is_decided_in_this_method": false}, "notes_on_the_results": {"notes": ["The zone's boundary is listed only where a wave doubles the cell. The softest mode there has 45% of its kinetic energy on Y, 25% on O and 24% on Cu, and moves the atoms mostly along b. Cu moves furthest.", "The spectrum has no gap wider than 6 cm⁻¹.", "The forces are those of its calculated ferromagnetic order at 0 K.", "The remaining notes are on the crystal's structure and ground state.", "The magnetic order is undecided, since the lowest states are too close to rank with confidence.", "Without a U, the gap in r²SCAN of a compound with moments on an open d shell can be several times too narrow."]}, "run_times": {"this_property": ["r²SCAN single point, 344 runs (spin-polarised): from 41 s (34 atoms, 128 k-points) to 11 min (136 atoms, 32 k-points) on 16 vCPUs, summing to 21 h.", "PBEsol+U single point, 2 runs (34 atoms, 36 k-points, spin-polarised): 21 to 24 s each on 4 vCPUs (AMD EPYC).", "PBEsol+U single point (34 atoms, 120 k-points, spin-polarised): 19 s on 16 vCPUs (Intel Xeon).", "PBEsol+U search for the lowest filling of the orbitals (34 atoms, 8 k-points, spin-polarised, light settings): 30 s on 4 vCPUs (AMD EPYC).", "PBEsol+U relaxation (34 atoms, 36 k-points, spin-polarised, 6 steps): 15 s on 16 vCPUs (AMD EPYC).", "PBEsol+U single point with band energies, 2 runs (34 atoms, 120 k-points, spin-polarised): 25 s (bands at 41 k-points) and 34 s (bands at 89 k-points) on 16 vCPUs (AMD EPYC).", "PBEsol+U DFPT permittivity and Born charges with their ground state (34 atoms, 48 k-points, further k-points of its own for the field's response, spin-polarised): 95 s on 16 vCPUs (AMD EPYC).", "phonopy, phonon spectrum and thermal properties from given force constants (34 atoms): 35 s on 4 vCPUs (Intel Xeon).", "phonopy, phonon density of states from given force constants (34 atoms): 10 s on 4 vCPUs (Intel Xeon).", "phonopy, phonon dispersion from given force constants (34 atoms): 3 s on 4 vCPUs (Intel Xeon).", "Together these used 332 vCPU-hours."]}}